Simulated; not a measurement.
{"series": "Single impacts of Cl on bare Mo(110), along the normal, aimed at point 1 of an evenly scattered sequence", "what_changes": "the impact's energy", "about": "These values are gathered from the members' own records, and the series may have further members that aren't given here. A pair of members is compared in the methods that have both. The methods disagree on it if two put it in opposite orders, each by more than any stated margin, and it's otherwise too close to tell if one is within that margin. Signs are counted likewise. A percentage is null where the mean size is within the margin. Agreement between methods doesn't show that they're right.", "quantities": [{"quantity": "the share of its energy that the projectile takes away, in %", "methods_and_checks": ["Each value is from one trajectory of a neutral atom into a slab at rest, by Born–Oppenheimer dynamics in VASP in the functional that is named. It hasn't been checked against measurements. The periodic cells are small, which can change what leaves and the damage. Such cells were tested against much larger ones with Ar, on a learned potential. Where either cell lost an atom off its top, both lost as many in about 70%. The counts of broken bonds differed by 28% of their mean. Bonds are judged by distance."], "members": [{"member": "5 eV", "note": "In r²SCAN: The Cl stays, and once relaxed lies 2.0 Å above the host's top, bonded to 3 Mo (2.49 to 2.60 Å). Nothing leaves within 640 fs. Once relaxed, the slab's remaining atoms are within 0.1 Å of their places, and no bond between them is broken or new. Its own record lists a doubt.", "r²SCAN": 0.0}, {"member": "25 eV", "note": "In r²SCAN: The Cl is reflected, and keeps 6.43 eV (25.7% of its energy). Nothing else leaves within 341 fs. No bond is left broken or new.", "r²SCAN": 25.7}]}, {"quantity": "the projectile's greatest depth beneath the host's highest atom, in Å", "methods_and_checks": ["Each value is from one trajectory of a neutral atom into a slab at rest, by Born–Oppenheimer dynamics in VASP in the functional that is named. It hasn't been checked against measurements."], "members": [{"member": "5 eV", "note": "Its own record lists a doubt.", "r²SCAN": -1.37}, {"member": "25 eV", "r²SCAN": -0.85}]}, {"quantity": "the greatest kinetic energy of any of the slab's atoms, in eV", "methods_and_checks": ["Each value is from one trajectory of a neutral atom into a slab at rest, by Born–Oppenheimer dynamics in VASP in the functional that is named. It hasn't been checked against measurements."], "members": [{"member": "5 eV", "note": "Its own record lists a doubt.", "r²SCAN": 3.64}, {"member": "25 eV", "r²SCAN": 10.75}]}, {"quantity": "the potential energy at the step with the greatest force on the projectile, in eV", "methods_and_checks": ["Single points in VASP on structures from one r²SCAN trajectory for each member, counted from the slab at rest and the projectile far away. All the methods share those structures, and what an impact leaves is partly chance, so their agreement doesn't make a jump between members a trend. No such energy has been checked against a measurement."], "members": [{"member": "5 eV", "note": "Its own record lists a doubt.", "r²SCAN": 1.5, "r²SCAN+rVV10": 1.3, "PBEsol": 0.86, "RPBE": 2.15}, {"member": "25 eV", "r²SCAN": 11.38, "r²SCAN+rVV10": 11.18, "PBEsol": 10.49, "RPBE": 12.09}], "agreement": {"margin": 0.2, "all methods": {"on_each_member's_sign": {"agree": 2, "disagree": 0}, "on_each_pair's_order": {"agree": 1, "disagree": 0}}, "r²SCAN+rVV10 against r²SCAN": {"on_each_member's_sign": {"agree": 2, "disagree": 0}, "on_each_pair's_order": {"agree": 1, "disagree": 0}, "mean_difference": -0.2, "mean_absolute_difference_as_percent_of_the_mean_size": 3.1, "mean_absolute_difference_in_changes_between_members_as_percent_of_their_mean_size": 0.0}, "PBEsol against r²SCAN": {"on_each_member's_sign": {"agree": 2, "disagree": 0}, "on_each_pair's_order": {"agree": 1, "disagree": 0}, "mean_difference": -0.765, "mean_absolute_difference_as_percent_of_the_mean_size": 11.9, "mean_absolute_difference_in_changes_between_members_as_percent_of_their_mean_size": 2.5}, "RPBE against r²SCAN": {"on_each_member's_sign": {"agree": 2, "disagree": 0}, "on_each_pair's_order": {"agree": 1, "disagree": 0}, "mean_difference": 0.68, "mean_absolute_difference_as_percent_of_the_mean_size": 10.6, "mean_absolute_difference_in_changes_between_members_as_percent_of_their_mean_size": 0.6}}}]}